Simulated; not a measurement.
{"series": "Paramagnetic Rh on a cation's site, where that cation's formal charge and the defect's charge add to +6, with S = 3/2", "what_changes": "the host or the site, and with them perhaps the atom that holds the spin", "about": "These values are gathered from the members' own records, and the series may have further members that aren't given here. A pair of members is compared in the methods that have both. The methods disagree on it if two put it in opposite orders, each by more than any stated margin, and it's otherwise too close to tell if one is within that margin. Signs are counted likewise. A percentage is null where the mean size is within the margin. Agreement between methods doesn't show that they're right.", "quantities": [{"quantity": "the isotropic hyperfine coupling of ¹⁰³Rh, in MHz", "methods_and_checks": ["These are calculated by DFT in VASP, in HSE06, a dielectric-dependent PBE0, r²SCAN and PBEsol, all at HSE06's static structure, with no spin–orbit coupling. Even in the hybrids, a small isotropic part can be off by tens of per cent or more for that reason, as each record's tests on radicals show. Each cell has one k-point. For the same spin density a coupling goes as 1/S. Against measured couplings, HSE06's median error in size was 7% for nuclei other than transition-metal guests' own, which passed our check, and 39% for those, which missed it: d³ and d⁵ ions were too small, and the d⁷ and d⁸ ions of Co, Ni and Cu too large."], "members": [{"member": "Rh_Hf(+2) in monoclinic HfO₂", "note": "perhaps not the lowest state", "HSE06": 26.5, "DD-PBE0": 26.2, "r²SCAN": 24.2, "PBEsol": 17.3}, {"member": "Rh_Ti(+2) in rutile TiO₂", "note": "another state is close", "HSE06": 31.4, "DD-PBE0": 28.2, "r²SCAN": 27.2, "PBEsol": 20.0}, {"member": "Rh_Ti(+2) in tetragonal SrTiO₃", "note": "its own record has a further note", "HSE06": 34.8, "DD-PBE0": 32.4, "r²SCAN": 30.2, "PBEsol": 21.5}, {"member": "Rh_Zr(+2) in monoclinic ZrO₂", "note": "a small coupling of Zr is rough; perhaps not the lowest state", "HSE06": 26.4, "DD-PBE0": 25.6, "r²SCAN": 24.3, "PBEsol": 17.3}], "agreement": {"margin": 1.0, "all methods": {"on_each_member's_sign": {"agree": 4, "disagree": 0}, "on_each_pair's_order": {"agree": 5, "disagree": 0, "too_close_to_tell": 1}}, "DD-PBE0 against HSE06": {"on_each_member's_sign": {"agree": 4, "disagree": 0}, "on_each_pair's_order": {"agree": 5, "disagree": 0, "too_close_to_tell": 1}, "mean_difference": -1.67, "mean_absolute_difference_as_percent_of_the_mean_size": 5.6, "mean_absolute_difference_in_changes_between_members_as_percent_of_their_mean_size": 34.2}, "r²SCAN against HSE06": {"on_each_member's_sign": {"agree": 4, "disagree": 0}, "on_each_pair's_order": {"agree": 5, "disagree": 0, "too_close_to_tell": 1}, "mean_difference": -3.3, "mean_absolute_difference_as_percent_of_the_mean_size": 11.1, "mean_absolute_difference_in_changes_between_members_as_percent_of_their_mean_size": 31.2}, "PBEsol against HSE06": {"on_each_member's_sign": {"agree": 4, "disagree": 0}, "on_each_pair's_order": {"agree": 5, "disagree": 0, "too_close_to_tell": 1}, "mean_difference": -10.7, "mean_absolute_difference_as_percent_of_the_mean_size": 36.1, "mean_absolute_difference_in_changes_between_members_as_percent_of_their_mean_size": 49.2}}}, {"quantity": "the net spin in the space that is nearer to the guest than to any other atom, in electrons", "methods_and_checks": ["These are calculated by DFT in VASP, in HSE06, a dielectric-dependent PBE0, r²SCAN and PBEsol, all at HSE06's static structure, with no spin–orbit coupling. Even in the hybrids, a small isotropic part can be off by tens of per cent or more for that reason, as each record's tests on radicals show. Each cell has one k-point. For the same spin density a coupling goes as 1/S. Against measured couplings, HSE06's median error in size was 7% for nuclei other than transition-metal guests' own, which passed our check, and 39% for those, which missed it: d³ and d⁵ ions were too small, and the d⁷ and d⁸ ions of Co, Ni and Cu too large."], "members": [{"member": "Rh_Hf(+2) in monoclinic HfO₂", "note": "perhaps not the lowest state", "HSE06": 1.141, "DD-PBE0": 1.13, "r²SCAN": 1.106, "PBEsol": 1.103}, {"member": "Rh_Ti(+2) in rutile TiO₂", "note": "another state is close", "HSE06": 1.306, "DD-PBE0": 1.285, "r²SCAN": 1.281, "PBEsol": 1.192}, {"member": "Rh_Ti(+2) in tetragonal SrTiO₃", "note": "its own record has a further note", "HSE06": 1.537, "DD-PBE0": 1.482, "r²SCAN": 1.432, "PBEsol": 1.312}, {"member": "Rh_Zr(+2) in monoclinic ZrO₂", "note": "a small coupling of Zr is rough; perhaps not the lowest state", "HSE06": 1.139, "DD-PBE0": 1.123, "r²SCAN": 1.109, "PBEsol": 1.117}], "agreement": {"margin": 0.02, "all methods": {"on_each_member's_sign": {"agree": 4, "disagree": 0}, "on_each_pair's_order": {"agree": 5, "disagree": 0, "too_close_to_tell": 1}}, "DD-PBE0 against HSE06": {"on_each_member's_sign": {"agree": 4, "disagree": 0}, "on_each_pair's_order": {"agree": 5, "disagree": 0, "too_close_to_tell": 1}, "mean_difference": -0.0258, "mean_absolute_difference_as_percent_of_the_mean_size": 2.0, "mean_absolute_difference_in_changes_between_members_as_percent_of_their_mean_size": 10.1}, "r²SCAN against HSE06": {"on_each_member's_sign": {"agree": 4, "disagree": 0}, "on_each_pair's_order": {"agree": 5, "disagree": 0, "too_close_to_tell": 1}, "mean_difference": -0.0488, "mean_absolute_difference_as_percent_of_the_mean_size": 3.8, "mean_absolute_difference_in_changes_between_members_as_percent_of_their_mean_size": 18.0}, "PBEsol against HSE06": {"on_each_member's_sign": {"agree": 4, "disagree": 0}, "on_each_pair's_order": {"agree": 5, "disagree": 0, "too_close_to_tell": 1}, "mean_difference": -0.0998, "mean_absolute_difference_as_percent_of_the_mean_size": 7.8, "mean_absolute_difference_in_changes_between_members_as_percent_of_their_mean_size": 50.4}}}]}